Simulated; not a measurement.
{"series": "Ordered monolayers: R–PO(OH)₂ → RPO₃H* + ½ H₂; bare Al(111); 4.15 molecules per nm²", "what_changes": "the tail", "about": "These values are gathered from the members' own records, and the series may have further members that aren't given here. A pair of members is compared in the methods that have both. The methods disagree on it if two put it in opposite orders, each by more than any stated margin, and it's otherwise too close to tell if one is within that margin. Signs are counted likewise. A percentage is null where the mean size is within the margin. Agreement between methods doesn't show that they're right.", "quantities": [{"quantity": "the energy of the equation, per molecule, in eV", "methods_and_checks": ["Plane-wave PAW DFT in VASP 6.6.1, at 0 K with no vibrations. rev-vdW-DF2 relaxed the structures, and r²SCAN+rVV10, optB88-vdW and BEEF-vdW are single points on those. This slab is thin: in single points with six more planes, three layers bound 0.05 to 0.14 eV (3 to 4%) more weakly, and their changes of work function were up to 0.1 eV (8%) more negative. These calculations missed our marks against measured monolayers, as their changes of work function are off by 69 to 87%, mostly too negative, and their energies are unchecked. A second, harder search of 55 random layers found a packing over 0.1 eV lower for 3 of them, by up to 0.3 eV (16%). It moved their changes of work function, which depend strongly on the packing, by about 0.14 eV (12%) on average, and by up to 1.6 eV."], "members": [{"member": "R = ethyl", "rev-vdW-DF2": -2.62, "r²SCAN+rVV10": -2.63, "optB88-vdW": -2.86, "BEEF-vdW": -2.3}, {"member": "R = butyl", "rev-vdW-DF2": -2.77, "r²SCAN+rVV10": -2.77, "optB88-vdW": -3.08, "BEEF-vdW": -2.48}, {"member": "R = pentafluorophenyl", "rev-vdW-DF2": -2.79, "r²SCAN+rVV10": -2.89, "optB88-vdW": -3.18, "BEEF-vdW": -2.46}, {"member": "R = phenyl", "rev-vdW-DF2": -2.8, "r²SCAN+rVV10": -2.83, "optB88-vdW": -3.11, "BEEF-vdW": -2.42}, {"member": "R = benzyl", "rev-vdW-DF2": -2.76, "r²SCAN+rVV10": -2.78, "optB88-vdW": -3.1, "BEEF-vdW": -2.38}, {"member": "R = octyl", "rev-vdW-DF2": -3.06, "r²SCAN+rVV10": -3.06, "optB88-vdW": -3.5, "BEEF-vdW": -2.68}, {"member": "R = 11-aminoundecyl", "rev-vdW-DF2": -3.42, "r²SCAN+rVV10": -3.45, "optB88-vdW": -4.0, "BEEF-vdW": -2.88}, {"member": "R = 11-hydroxyundecyl", "rev-vdW-DF2": -3.43, "r²SCAN+rVV10": -3.44, "optB88-vdW": -4.0, "BEEF-vdW": -3.04}, {"member": "R = undec-10-enyl", "rev-vdW-DF2": -3.3, "r²SCAN+rVV10": -3.29, "optB88-vdW": -3.82, "BEEF-vdW": -2.87}, {"member": "R = undecyl", "rev-vdW-DF2": -3.34, "r²SCAN+rVV10": -3.33, "optB88-vdW": -3.89, "BEEF-vdW": -2.92}, {"member": "R = 12,12,12-trifluorododecyl", "rev-vdW-DF2": -3.45, "r²SCAN+rVV10": -3.46, "optB88-vdW": -4.06, "BEEF-vdW": -3.03}, {"member": "R = biphenyl-4-yl", "note": "A proton has passed between the cell's heads, which hold 0 and 2 acidic H, so the equation gives only their average form.", "rev-vdW-DF2": -3.08, "r²SCAN+rVV10": -3.13, "optB88-vdW": -3.5, "BEEF-vdW": -2.57}, {"member": "R = dodecyl", "rev-vdW-DF2": -3.4, "r²SCAN+rVV10": -3.39, "optB88-vdW": -3.98, "BEEF-vdW": -2.97}, {"member": "R = octadecyl", "rev-vdW-DF2": -3.86, "r²SCAN+rVV10": -3.89, "optB88-vdW": -4.68, "BEEF-vdW": -3.1}], "agreement": {"margin": 0.1, "all methods": {"on_each_member's_sign": {"agree": 14, "disagree": 0}, "on_each_pair's_order": {"agree": 68, "disagree": 0, "too_close_to_tell": 23}}, "r²SCAN+rVV10 against rev-vdW-DF2": {"on_each_member's_sign": {"agree": 14, "disagree": 0}, "on_each_pair's_order": {"agree": 73, "disagree": 0, "too_close_to_tell": 18}, "mean_difference": -0.0186, "mean_absolute_difference_as_percent_of_the_mean_size": 0.7, "mean_absolute_difference_in_changes_between_members_as_percent_of_their_mean_size": 7.5}, "optB88-vdW against rev-vdW-DF2": {"on_each_member's_sign": {"agree": 14, "disagree": 0}, "on_each_pair's_order": {"agree": 73, "disagree": 0, "too_close_to_tell": 18}, "mean_difference": -0.477, "mean_absolute_difference_as_percent_of_the_mean_size": 15.2, "mean_absolute_difference_in_changes_between_members_as_percent_of_their_mean_size": 42.8}, "BEEF-vdW against rev-vdW-DF2": {"on_each_member's_sign": {"agree": 14, "disagree": 0}, "on_each_pair's_order": {"agree": 68, "disagree": 0, "too_close_to_tell": 23}, "mean_difference": 0.427, "mean_absolute_difference_as_percent_of_the_mean_size": 13.6, "mean_absolute_difference_in_changes_between_members_as_percent_of_their_mean_size": 28.6}}}, {"quantity": "the change of work function, in eV", "methods_and_checks": ["Plane-wave PAW DFT in VASP 6.6.1, at 0 K with no vibrations. rev-vdW-DF2 relaxed the structures, and r²SCAN+rVV10, optB88-vdW and BEEF-vdW are single points on those. This slab is thin: in single points with six more planes, three layers bound 0.05 to 0.14 eV (3 to 4%) more weakly, and their changes of work function were up to 0.1 eV (8%) more negative. These calculations missed our marks against measured monolayers, as their changes of work function are off by 69 to 87%, mostly too negative, and their energies are unchecked. A second, harder search of 55 random layers found a packing over 0.1 eV lower for 3 of them, by up to 0.3 eV (16%). It moved their changes of work function, which depend strongly on the packing, by about 0.14 eV (12%) on average, and by up to 1.6 eV."], "members": [{"member": "R = ethyl", "rev-vdW-DF2": -1.85, "r²SCAN+rVV10": -1.97, "optB88-vdW": -1.82, "BEEF-vdW": -1.77}, {"member": "R = butyl", "rev-vdW-DF2": -1.76, "r²SCAN+rVV10": -1.88, "optB88-vdW": -1.73, "BEEF-vdW": -1.69}, {"member": "R = pentafluorophenyl", "rev-vdW-DF2": -0.24, "r²SCAN+rVV10": -0.43, "optB88-vdW": -0.17, "BEEF-vdW": -0.13}, {"member": "R = phenyl", "rev-vdW-DF2": -1.91, "r²SCAN+rVV10": -2.06, "optB88-vdW": -1.87, "BEEF-vdW": -1.84}, {"member": "R = benzyl", "rev-vdW-DF2": -1.61, "r²SCAN+rVV10": -1.72, "optB88-vdW": -1.58, "BEEF-vdW": -1.55}, {"member": "R = octyl", "rev-vdW-DF2": -1.79, "r²SCAN+rVV10": -1.9, "optB88-vdW": -1.76, "BEEF-vdW": -1.72}, {"member": "R = 11-aminoundecyl", "rev-vdW-DF2": -2.12, "r²SCAN+rVV10": -2.25, "optB88-vdW": -2.09, "BEEF-vdW": -2.04}, {"member": "R = 11-hydroxyundecyl", "rev-vdW-DF2": -1.87, "r²SCAN+rVV10": -1.99, "optB88-vdW": -1.83, "BEEF-vdW": -1.78}, {"member": "R = undec-10-enyl", "rev-vdW-DF2": -1.46, "r²SCAN+rVV10": -1.57, "optB88-vdW": -1.43, "BEEF-vdW": -1.38}, {"member": "R = undecyl", "rev-vdW-DF2": -1.73, "r²SCAN+rVV10": -1.86, "optB88-vdW": -1.7, "BEEF-vdW": -1.66}, {"member": "R = 12,12,12-trifluorododecyl", "rev-vdW-DF2": -0.28, "r²SCAN+rVV10": -0.39, "optB88-vdW": -0.24, "BEEF-vdW": -0.2}, {"member": "R = biphenyl-4-yl", "note": "A proton has passed between the cell's heads, which hold 0 and 2 acidic H, so the equation gives only their average form.", "rev-vdW-DF2": -1.79, "r²SCAN+rVV10": -1.98, "optB88-vdW": -1.72, "BEEF-vdW": -1.74}, {"member": "R = dodecyl", "rev-vdW-DF2": -1.68, "r²SCAN+rVV10": -1.79, "optB88-vdW": -1.64, "BEEF-vdW": -1.62}, {"member": "R = octadecyl", "rev-vdW-DF2": -1.74, "r²SCAN+rVV10": -1.85, "optB88-vdW": -1.71, "BEEF-vdW": -1.68}], "agreement": {"margin": 0.3, "all methods": {"on_each_member's_sign": {"agree": 12, "disagree": 0, "too_close_to_tell": 2}, "on_each_pair's_order": {"agree": 35, "disagree": 0, "too_close_to_tell": 56}}, "r²SCAN+rVV10 against rev-vdW-DF2": {"on_each_member's_sign": {"agree": 12, "disagree": 0, "too_close_to_tell": 2}, "on_each_pair's_order": {"agree": 36, "disagree": 0, "too_close_to_tell": 55}, "mean_difference": -0.129, "mean_absolute_difference_as_percent_of_the_mean_size": 8.3, "mean_absolute_difference_in_changes_between_members_as_percent_of_their_mean_size": 5.3}, "optB88-vdW against rev-vdW-DF2": {"on_each_member's_sign": {"agree": 12, "disagree": 0, "too_close_to_tell": 2}, "on_each_pair's_order": {"agree": 36, "disagree": 0, "too_close_to_tell": 55}, "mean_difference": 0.0386, "mean_absolute_difference_as_percent_of_the_mean_size": 2.5, "mean_absolute_difference_in_changes_between_members_as_percent_of_their_mean_size": 2.5}, "BEEF-vdW against rev-vdW-DF2": {"on_each_member's_sign": {"agree": 12, "disagree": 0, "too_close_to_tell": 2}, "on_each_pair's_order": {"agree": 36, "disagree": 0, "too_close_to_tell": 55}, "mean_difference": 0.0736, "mean_absolute_difference_as_percent_of_the_mean_size": 4.7, "mean_absolute_difference_in_changes_between_members_as_percent_of_their_mean_size": 3.1}}}]}